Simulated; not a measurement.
{"formula": "Sr3Ir8B6", "space_group": "Fmmm", "property": "plasma frequency and Fermi velocity", "method": {"name": "r²SCAN", "program": "The DFT code and BoltzTraP2 26.3.1", "known_error": "In our tests on 28 metals, its plasma frequencies missed the measured ones by 13% in the median and were mostly too high, most of all in the magnets Fe and FeSn, at 1.7 and 2.6 times the measured."}, "notes": ["BoltzTraP2 interpolated the bands from 1066 irreducible k-points. The sums over the Fermi surface are at 300 K, without spin–orbit coupling. The plasma frequency is Drude's, unscreened. All electrons are taken to have one mean free path λ, which isn't calculated. Correlations that make electrons heavier are left out."], "structure": {"cell": {"a": 5.607, "b": 10.005, "c": 17.163}, "sites": [["Sr", "4a", 0, 0, 0], ["Sr", "8i", 0, 0, 0.181], ["Ir", "8f", 0.25, 0.25, 0.25], ["Ir", "8i", 0, 0, 0.4131], ["Ir", "16j", 0.25, 0.25, 0.0841], ["B", "8h", 0, 0.3345, 0], ["B", "16m", 0, 0.1628, 0.3296]], "relaxed_in": "r²SCAN", "starting_structure": "a guess, made by putting other elements into another crystal's structure, and relaxing or resizing it with learned potentials"}, "values": {"plasma_frequency_eV": 3.14, "rms_fermi_velocity_1e5_m_per_s": 5.29, "resistivity_times_mean_free_path_1e-16_ohm_m2": 27.9, "lowest_plasma_frequency_eV": 2.37, "highest_plasma_frequency_eV": 3.58, "resistivity_times_mean_free_path_along_best_axis_1e-16_ohm_m2": 22.6, "resistivity_times_mean_free_path_along_worst_axis_1e-16_ohm_m2": 42.2}, "ground_state": {"method": "r²SCAN", "program": "dft", "energy_above_hull_meV_per_atom": 9, "magnetic_order": "none"}, "notes_on_the_results": {"notes": ["The plasma frequency is 3.58 eV along a, 3.34 along b and 2.37 along c, with a root mean square of 3.14. On their own k-mesh, these sums have 0.19 states per eV and atom at the Fermi level.", "The resistivity times λ is 22.6 × 10⁻¹⁶ Ω m² along a, 25.4 along b and 42.2 along c, with a harmonic mean of 27.9."]}, "run_times": {"this_property": ["r²SCAN single point with band energies, 7 runs (17 atoms, 192 k-points): from 11 s (bands at 70 k-points) to 47 s (bands at 1,066 k-points) on 16 vCPUs (AMD EPYC), summing to 3.4 min.", "BoltzTraP2, band interpolation and Boltzmann transport, 4 runs (17 atoms): from 3 s (4 bands, 70 irreducible k-points) to 7 s (5 bands, 1,066 irreducible k-points) on 4 vCPUs (Intel Xeon), summing to 19 s.", "Together these used 56 vCPU-minutes."]}}